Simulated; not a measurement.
{"material": "P2₁ Te₂O₅(100) on Pnma Ca₂Si(001)", "family": "junctions of semiconductors and insulators", "design": {"substrate": "Ca2Si", "film": "Te2O5", "fit": 1}, "method": "One abrupt interface between two stoichiometric slabs in vacuum, at 0 K, with the film strained to the substrate. Indices are on the axes of each space group's standard setting. Each crystal was relaxed beforehand in r²SCAN+rVV10 in VASP. The learned potential PET-MAD ranked its faces and endings, and with D3 chose the arrangement, and but for magnetic metals and some other magnets set the film's thinning and inner displacements and each slab's far face, which DFT holds as they are. r²SCAN+rVV10 in our DFT code (PAW, 480 eV, dipole correction) relaxed up to 6 Å on each side of the interface, and the same atoms of each slab alone, for up to three pairs of endings. The values are those of the pair with the highest work of separation less the cost of its two cuts, which is the potential's less what the bare slabs gain in DFT. Band edges are those of the unstrained bulk crystals in HSE06, plus any spin–orbit shift from r²SCAN in VASP, lined up by the atoms' potentials in each slab's middle, and followed to the interface along any field there.", "check_against_measurements": {"summary": "The valence offsets were compared with published measurements on 103 pairs, whatever face was measured, and the conduction offsets on 40, many of them derived from measured gaps. They were 0.91 and 0.93 eV off (root mean square). Half of the valence offsets were within 0.38 eV, but 19 missed by over 1 eV, and the worst by 3.9 eV. Sorted afterwards, those with a face that is said to be made neutral by a partly filled plane, or with a warning of a field, did no better than predicting no change, and those with a gap of over 6 eV were about 1.2 eV off. The work and the dipole are unchecked. About a fifth of the library was added after this comparison: most of its magnets, ordered alloys and semimetals, every crystal of over 24 atoms, and those with Pr, Nd or a noble gas.", "properties": {"valence offset": {"bar": "missed, with a mean error in a change of 0.92 eV, against a bar of 0.35 and 1.76 for predicting no change", "least_change_taken_as_resolved": "0.95 eV"}, "conduction offset": {"bar": "missed, with a mean error in a change of 0.70 eV, against a bar of 0.35 and 1.42 for predicting no change", "least_change_taken_as_resolved": "0.95 eV"}}}, "warnings": ["Nothing tests how far the two crystals would react in time, or whether this interface could be grown. Other faces, endings or oxygen contents can give very different values."], "caution": "Some of these results are doubtful; see the notes after them.", "substrate": {"formula": "Ca2Si", "space_group": "Pnma", "lattice_lengths_A": [7.59, 4.809, 8.998], "face": "(001)", "cells_in_the_ending": 1, "outer_planes_before_relaxing": "Ca, CaSi at 0.8 Å, CaSi at 2.4 Å", "on_the_relaxed_bare_face": "each element's outermost atom lies at a depth of 0.0 Å for Ca and 0.6 Å for Si", "hse06_gap_eV": 0.68, "r2scan_rvv10_gap_without_spin_orbit_coupling_eV": 0.5, "spin_orbit_coupling_included": false, "bare_ionisation_energy_eV": 2.78, "bare_electron_affinity_eV": 2.11}, "film": {"formula": "Te2O5", "space_group": "P2_1", "lattice_lengths_A": [5.371, 4.681, 7.903], "face": "(100)", "cells_in_the_ending": 1, "outer_planes_before_relaxing": "O, O at 0.6 Å, Te at 1.1 Å, TeO₂ at 1.7 Å", "on_the_relaxed_bare_face": "each element's outermost atom lies at a depth of 0.0 Å for O and 1.6 Å for Te", "note": "The lattice lengths are the unstrained crystal's, and the bare levels the strained film's.", "hse06_gap_eV": 3.33, "r2scan_rvv10_gap_without_spin_orbit_coupling_eV": 2.56, "spin_orbit_coupling_included": true, "bare_ionisation_energy_eV": 9.53, "bare_electron_affinity_eV": 6.2}, "fit": "1 cell of Te₂O₅(100) on 1 of Ca₂Si(001), with [010] along [010], in 36.5 Å² and 86 atoms; the film is strained by +2.7% and −4.0% in the plane and −0.7% along its normal", "values": {"valence_offset_eV": -2.73, "conduction_offset_eV": -0.07, "work_of_separation_J_per_m2": 4.16, "shortest_distance_across_A": 1.67, "interface_dipole_eV": 4.03, "alignment": "between types I and II, as the two conduction edges are nearly level"}, "standard_errors": {"work_of_separation_J_per_m2": 0.3, "valence_offset_eV": 0.03, "conduction_offset_eV": 0.03, "interface_dipole_eV": 0.03, "shortest_distance_across_A": 0.02}, "definitions": {"valence_offset_eV": "The film's valence edge less the substrate's.", "conduction_offset_eV": "The film's conduction edge less the substrate's.", "work_of_separation_J_per_m2": "The energy to part the interface into two relaxed slabs, with the film still strained.", "shortest_distance_across_A": "The shortest distance between an atom of the substrate and one of the film.", "interface_dipole_eV": "How far joining raises the film's levels against the substrate's, from where a common vacuum level puts them.", "standard_errors": "Rough allowances for tied endings, a field in a slab, charge in r²SCAN's bands or a semimetal's gap on the k-mesh. They aren't statistical, and leave out the method's own error."}, "search": ["the learned potential PET-MAD, with D3's dispersion, relaxed 32 placings of 2 pairs of endings, and has a work of separation of 3.74 J/m² for this one", "Ca₂Si ends, before relaxing and in one cell of its face, in Ca, CaSi at 0.8 Å, CaSi at 2.4 Å", "Te₂O₅ ends, before relaxing and in one cell of its face, in O, O at 0.6 Å, Te at 1.1 Å, TeO₂ at 1.7 Å", "Te₂O₅ is chiral, and the search may have laid it in either hand"], "other_endings": ["in the same DFT with Te₂O₅ ending in O, O at 1.0 Å, Te at 1.4 Å, TeO₂ at 2.0 Å, which ranks 0.59 J/m² behind: valence offset −2.79 eV, conduction offset −0.14 eV, dipole +3.96 eV and work of separation 3.56 J/m², with a bare ionisation energy of 9.53 eV for Te₂O₅ and O–Si nearest across (its joined cell's furthest atom, of O, moved 1.05 Å; less sure, for the start of a reaction or of mixing and a slab that may have changed form)", "another pair of endings ties with the first, in this ranking or in the potential's alone, so its values could have come first"], "bonding": "shortest distance across 1.67 Å (O–Si, the film's atom first); contacts within 1.17 times their covalent radii and 0.7 Å of both atoms' shortest: O–Si 2.7 per nm² at 1.67 Å, O–Ca 19.2 per nm² at 2.19–2.37 Å", "structure": {"cell_A": [[4.809, 0.0, 0.0], [0.0, 7.59, 0.0], [0.0, 0.0, 56.0]], "symbols": "Ca Si Ca Ca Si Ca Ca Si Ca Ca Si Ca Ca Si Ca Ca Si Ca Ca Si Ca Ca Si Ca Ca Si Ca Ca Si Ca O O Te O Te O O O O Te O Te O O O O Te O Te O O O O Te O Te O O O O Te O Te O O O O Te O Te O O O O Te O Te O O O O Te O Te O O", "substrate_atoms": 30, "positions_from_the_learned_potential_A": [[3.61, 3.54, 6.54], [1.2, 1.94, 7.17], [1.19, 6.58, 7.19], [3.61, 1.07, 8.66], [3.6, 5.68, 8.81], [1.2, 3.68, 9.56], [1.21, 7.48, 10.83], [3.61, 1.92, 11.51], [3.61, 4.97, 11.77], [1.2, 2.62, 13.12], [1.2, 5.67, 13.38], [3.61, 0.15, 14.05], [3.61, 3.94, 15.33], [1.2, 1.87, 16.0], [1.2, 6.42, 16.26], [3.61, 1.17, 17.62], [3.61, 5.72, 17.88], [1.2, 3.65, 18.55], [1.2, 7.44, 19.83], [3.61, 1.92, 20.5], [3.61, 4.97, 20.76], [1.2, 2.62, 22.12], [1.2, 5.67, 22.38], [3.57, 0.11, 23.12], [3.63, 3.83, 24.32], [1.32, 1.86, 24.97], [1.12, 6.51, 25.31], [3.81, 1.15, 26.84], [3.5, 5.64, 26.67], [1.05, 4.48, 28.11], [4.09, 4.58, 49.46], [2.41, 2.8, 48.25], [3.51, 4.28, 47.8], [4.44, 5.91, 47.18], [1.37, 1.37, 47.23], [2.93, 0.32, 47.14], [4.68, 3.3, 46.6], [2.22, 4.93, 46.44], [0.51, 0.36, 45.65], [3.8, 6.85, 45.64], [2.06, 2.34, 45.67], [1.11, 3.9, 45.11], [0.26, 5.47, 44.61], [0.08, 2.77, 43.93], [2.5, 4.22, 43.81], [2.73, 1.46, 43.05], [3.52, 3.09, 42.6], [4.49, 4.64, 42.03], [1.46, 0.14, 42.03], [2.97, 6.63, 41.97], [4.71, 2.09, 41.36], [2.3, 3.66, 41.14], [0.57, 6.69, 40.54], [3.86, 5.59, 40.47], [2.08, 1.09, 40.47], [1.12, 2.65, 39.9], [0.32, 4.27, 39.45], [0.06, 1.46, 38.78], [2.46, 2.94, 38.56], [2.73, 0.11, 37.91], [3.52, 1.74, 37.45], [4.49, 3.29, 36.89], [1.46, 6.38, 36.89], [2.97, 5.28, 36.82], [4.71, 0.74, 36.22], [2.3, 2.31, 36.0], [0.57, 5.34, 35.39], [3.86, 4.24, 35.33], [2.08, 7.33, 35.33], [1.12, 1.3, 34.76], [0.32, 2.92, 34.31], [0.16, 0.18, 33.44], [2.51, 1.62, 33.43], [2.66, 6.47, 32.54], [3.54, 0.56, 32.21], [4.4, 2.22, 31.55], [1.24, 5.36, 31.65], [2.5, 3.94, 31.69], [4.64, 7.25, 30.66], [2.2, 1.15, 30.7], [0.05, 4.35, 30.1], [3.44, 3.09, 30.15], [1.93, 5.98, 29.92], [1.13, 0.25, 29.34], [4.73, 1.88, 28.83], [4.78, 6.56, 27.36]], "relaxed_positions_A": [[3.61, 3.54, 6.54], [1.2, 1.94, 7.17], [1.19, 6.58, 7.19], [3.61, 1.07, 8.66], [3.6, 5.68, 8.81], [1.2, 3.68, 9.56], [1.21, 7.48, 10.83], [3.61, 1.92, 11.51], [3.61, 4.97, 11.77], [1.2, 2.62, 13.12], [1.2, 5.67, 13.38], [3.61, 0.15, 14.05], [3.61, 3.94, 15.33], [1.2, 1.87, 16.0], [1.2, 6.42, 16.26], [3.61, 1.17, 17.62], [3.61, 5.72, 17.88], [1.2, 3.65, 18.55], [1.2, 7.44, 19.83], [3.61, 1.92, 20.5], [3.61, 4.97, 20.76], [1.2, 2.62, 22.12], [1.2, 5.67, 22.38], [3.65, 0.12, 23.15], [3.59, 3.78, 24.11], [1.05, 1.78, 24.93], [1.27, 6.31, 25.49], [3.67, 1.72, 27.26], [3.92, 4.8, 26.85], [1.36, 4.31, 28.95], [3.95, 4.09, 50.02], [2.26, 2.31, 48.81], [3.37, 3.8, 48.36], [4.29, 5.42, 47.74], [1.23, 0.88, 47.79], [2.79, -0.17, 47.71], [4.54, 2.81, 47.16], [2.07, 4.44, 47.0], [0.37, -0.13, 46.21], [3.65, 6.36, 46.2], [1.91, 1.85, 46.23], [0.96, 3.41, 45.67], [0.11, 4.99, 45.18], [-0.07, 2.28, 44.49], [2.35, 3.73, 44.37], [2.59, 0.98, 43.61], [3.37, 2.6, 43.16], [4.35, 4.16, 42.59], [1.32, -0.35, 42.59], [2.83, 6.14, 42.53], [4.57, 1.6, 41.92], [2.15, 3.17, 41.7], [0.42, 6.2, 41.1], [3.72, 5.1, 41.03], [1.94, 0.6, 41.03], [0.97, 2.16, 40.47], [0.18, 3.78, 40.02], [-0.09, 0.97, 39.34], [2.31, 2.45, 39.12], [2.59, -0.37, 38.47], [3.37, 1.25, 38.01], [4.35, 2.81, 37.45], [1.32, 5.89, 37.45], [2.83, 4.79, 37.38], [4.57, 0.25, 36.78], [2.15, 1.82, 36.56], [0.42, 4.85, 35.95], [3.72, 3.75, 35.89], [1.94, 6.84, 35.89], [0.97, 0.81, 35.32], [0.18, 2.43, 34.87], [-0.08, -0.3, 34.13], [2.3, 1.07, 33.93], [2.38, 5.94, 33.48], [3.36, -0.06, 32.8], [4.24, 1.74, 32.27], [1.16, 4.96, 32.35], [2.48, 3.6, 32.46], [4.28, 8.39, 29.32], [1.81, 1.02, 31.07], [0.14, 3.78, 30.75], [3.37, 2.72, 30.96], [1.77, 5.74, 30.75], [1.32, 0.41, 29.37], [6.51, 2.02, 28.41], [5.22, 5.67, 27.41]], "largest_force_eV_per_A": 0.065}, "notes_on_the_results": {"warnings": ["The joined cell has rearranged, moving an atom of Ca in Ca₂Si by 1.6 Å and an atom of O in Te₂O₅ by 3.0 Å, and another search could end elsewhere.", "The crystals have begun to react or mix, and the values include that. These atoms have lost at least half of their shortest bonds to their own crystal, and are bonded to the other: 3 O of Te₂O₅ (from Te to Ca) and 1 O of Te₂O₅ (from Te to Si).", "Alone, the slab of Te₂O₅ has rearranged, moving an atom of O by 2.1 Å. Its bare levels are that slab's, and the work is measured against it.", "In the joined cell, through much of the slab of Te₂O₅, some distances between neighbours have changed by about 0.4 Å beyond any strain, so it may no longer have the structure that is named."]}, "run_times": ["structure search with the learned potential PET-MAD and D3 (86 atoms): 247 s on 16 vCPUs (AMD EPYC).", "r²SCAN+rVV10 potentials and edges of a bulk crystal in our DFT code, 2 runs (12 to 14 atoms): 7 to 13 s each on 16 vCPUs (AMD EPYC).", "HSE06 band edges of a bulk crystal in our DFT code, 2 runs (12 to 14 atoms): 17 to 19 s each on 16 vCPUs (AMD EPYC, Intel Xeon).", "r²SCAN+rVV10 relaxation of a slab in our DFT code, 5 runs (30 to 86 atoms): 39 to 568 s each on 16 vCPUs (AMD EPYC, Intel Xeon).", "r²SCAN+rVV10 single point of a slab in our DFT code, 5 runs (30 to 86 atoms): 36 to 283 s each on 16 vCPUs (Intel Xeon)."]}